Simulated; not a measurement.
{"property": "binding of a point defect to a dislocation", "host": "Pt", "host_structure": "fcc", "dislocation": "1/2⟨110⟩ edge dislocation", "burgers_vector": "1/2⟨110⟩, 2.77 Å long", "line": "⟨112⟩", "glide_plane": "{111}", "defect": "Sn in place of Pt", "series": ["Substitutes for Pt, and its vacancy, at the 1/2⟨110⟩ edge dislocation in Pt, by defect", "Sn in place of Pt at the dislocations of Pt, by dislocation", "Substitutional Sn at the 1/2⟨110⟩ edge dislocation in fcc elements, by host"], "definition": "The defect's energy in the perfect crystal less that at its best place found at the core, each over the same cell without it, so that a positive value means attraction. The defect is defined by the atoms added and removed, and may take any shape.", "cell": "A periodic cell of 744 atoms, 9.6 Å long along the line, has two straight dislocations of opposite sign. Each lies 25 Å from the nearest other, and the cell was strained to cancel its mean normal stresses across the line, which leaves shear stresses of up to 0.5 GPa. Like dislocations repeat every 43 Å on a glide plane, which makes a split or spread core narrower than a lone one. One dislocation takes the defect.", "method": "Plane-wave PAW DFT in our DFT code, at 0 K, with no vibrations or spin–orbit coupling. Every run has a cutoff of 330 eV (the middle of its fade, and below the program's default for many elements), with our DFT code's larger frozen core for Pt, and Gaussian smearing of 0.25 eV. PBEsol relaxed the structures, at its own lattice. The values in r²SCAN and RPBE are single points on those, scaled to each one's own volume. Each supercell's energy follows our DFT code's search for lower electronic states, magnetic ones included. The reference is a perfect supercell of 288 atoms with the same length along the line. Forces are under 0.02 eV/Å, with the atoms over 11 Å across the line from the defect held, on a 1×1×2 k-mesh that is shifted by a quarter step. Half-shifted meshes of 2×2×7 and 3×3×7 in the two cells, run from the same moments with no new search, change PBEsol's binding by -0.03 eV, which is added to each method's value. They also decide between places within 0.08 eV.", "search": "At the core the learned potential PET-MAD made 47 relaxations, from unlike sites and from random leaps. DFT relaxed 5 structures: the lowest of those and some sites picked for their strain or bonding. The perfect crystal was searched likewise, with 1 in DFT.", "known_errors": "This kind of calculation narrowly missed its check against measurements. r²SCAN gave 9 of 13 bindings within a factor of 1.5 (median error 18%), while H in Al, N in Fe, O in Ta and Ag in Al were 36 to 70% too weak. Differences between like cases had 13 of 16 signs right, but a median error of 53%, where 50% was allowed. That covers only the hosts Al, Fe, Ni, Cu, Ag, Ta and W. In a test with embedded-atom potentials, this cell bound a vacancy 16% more strongly in Al and 26% more strongly in Cu than a cell over twice as wide. In 5 DFT repeats, a line at least half as long again changed the binding by 0.015 eV (3%) on average. In 11 random cases, a search twice as wide and from another seed changed none by over 0.03 eV (3%). On nine bindings in Al, Cu, Mo and W, eight of them in smaller cells, r²SCAN in VASP differed by 0.012 eV (2%) on average, and by at most 0.035 eV (9%). On 27 in Al, Nb and Ta it differed by 0.029 eV (4%) on average, and most for Fe, whose moments differed too: by 0.12 eV (14%) in Ta, and by 0.23 eV in Nb, where our DFT code found no binding. In 58 tests of r²SCAN, PBEsol and RPBE on small cells, these settings gave forces within 0.5% of those at 600 eV with the default cores.", "binding_energy_eV": {"PBEsol": 0.59, "r²SCAN": 0.55, "RPBE": 0.55}, "agreement": "All find attraction. They span 0.04 eV, or 7% of their mean size.", "by_place": {"about": "PBEsol's binding at each unlike place that it relaxed, on the relaxations' mesh, plus the finer meshes' change of the best place's binding. So the other rows can be 0.1 eV off.", "columns": ["x from the core's middle (Å)", "y", "the clean site's volume (% over the crystal's)", "nearest atoms", "binding (eV)"], "rows": [[-0.5, 1.3, 8.3, "11 Pt at 2.62–3.24 Å", 0.59], [-0.5, 3.3, 4.5, "12 Pt at 2.72–3.12 Å", 0.49], [7.8, -12.2, -0.1, "12 Pt at 2.77–2.81 Å", -0.01, "between the dislocations"], [-3.1, -0.9, -1.6, "11 Pt at 2.62–2.91 Å", -0.12], [3.5, -0.9, -1.5, "11 Pt at 2.62–2.89 Å", -0.14]]}, "structures_in_PBEsol": {"about": "Of the main states. Atoms are given in Å from the guest, with z along the line, and at the core y normal to {111}. The crystal's nearest neighbours are 2.77 Å apart. A Löwdin charge depends on its basis, and suits only a comparison of the two places.", "clean_core": {"atoms_unlike_the_crystal's_by_common_neighbour_analysis_in_4.80_ang_of_line": {"hcp": 6, "other": 8}}, "at_the_core": {"ang_from_the_core's_middle": 1.4, "side": "away from the extra half-plane (stretched)", "clean_site's_Voronoi_volume_percent_over_the_crystal's": 8.3, "nearest_atoms": "11 Pt at 2.62–3.24 Å", "ang_off_its_site": 0.05, "host_atoms_that_moved_over_0.3_bonds": 0, "Lowdin_charge_e": -0.2, "moment_added_to_the_cell_muB": 0.0, "atoms": ["Sn 0.00 0.00 0.00", "Pt 0.04 -2.21 -1.41", "Pt 1.56 2.10 0.56", "Pt -1.57 2.13 0.53", "Pt -0.01 2.03 -1.87", "Pt -1.27 -2.32 1.03", "Pt -1.72 0.01 2.26", "Pt 1.64 -0.01 2.34", "Pt 1.35 -2.32 1.02", "Pt 1.69 -0.02 -2.56", "Pt -1.74 0.00 -2.62", "Pt 3.23 0.01 -0.22", "Pt -3.26 0.05 -0.28", "Pt -0.02 2.08 2.96", "Pt -2.56 -2.30 -1.33", "Pt 2.64 -2.33 -1.35", "Pt 0.04 -2.29 3.39"]}, "in_the_perfect_crystal": {"nearest_atoms": "12 Pt at 2.78–2.79 Å", "ang_off_its_site": 0.0, "host_atoms_that_moved_over_0.3_bonds": 0, "Lowdin_charge_e": -0.21, "moment_added_to_the_cell_muB": 0.0, "atoms": ["Sn 0.00 0.00 0.00", "Pt -1.39 0.00 2.41", "Pt 1.39 0.00 -2.41", "Pt -1.39 0.00 -2.41", "Pt 1.39 0.00 2.41", "Pt 1.39 -2.27 -0.80", "Pt -1.39 2.27 0.80", "Pt 2.79 0.00 0.00", "Pt -2.79 0.00 0.00", "Pt -1.39 -2.28 -0.80", "Pt 1.39 2.28 0.80", "Pt 0.00 2.27 -1.61", "Pt 0.00 -2.27 1.61", "Pt 0.00 2.27 3.20", "Pt 0.00 -2.27 -3.20", "Pt -2.78 2.27 -1.60", "Pt 2.78 -2.27 1.60", "Pt 2.78 2.27 -1.60", "Pt -2.78 -2.27 1.60"]}}, "run_times": ["PBEsol relaxation of the host alone in the dipole's cell, with a search for lower electronic states, in our DFT code (744 atoms): 290 s on one H100.", "a search of a defect's sites and shapes, with the learned potential PET-MAD, 2 runs (288 to 744 atoms): 84 to 212 s each on 16 vCPUs (Intel Xeon).", "PBEsol relaxation of the defect in the dipole's cell, with a search for lower electronic states, in our DFT code, 5 runs (744 atoms): 230 to 238 s each on one H100.", "PBEsol single point of the host alone in the dipole's cell, on a finer mesh, in our DFT code (744 atoms): 273 s on one H100.", "PBEsol single point of the defect in the dipole's cell, on a finer mesh, in our DFT code (744 atoms): 274 s on one H100.", "r²SCAN single point of the defect in the dipole's cell, with a search for lower electronic states, in our DFT code (744 atoms): 396 s on one H100.", "r²SCAN single point of the host alone in the dipole's cell, with a search for lower electronic states, in our DFT code (744 atoms): 395 s on one H100.", "RPBE single point of the defect in the dipole's cell, with a search for lower electronic states, in our DFT code (744 atoms): 210 s on one H100.", "RPBE single point of the host alone in the dipole's cell, with a search for lower electronic states, in our DFT code (744 atoms): 213 s on one H100.", "PBEsol relaxation of the host alone in the perfect supercell, with a search for lower electronic states, in our DFT code (288 atoms): 32 s on one H100.", "PBEsol relaxation of the defect in the perfect supercell, with a search for lower electronic states, in our DFT code (288 atoms): 34 s on one H100.", "PBEsol single point of the host alone in the perfect supercell, on a finer mesh, in our DFT code (288 atoms): 36 s on one H100.", "PBEsol single point of the defect in the perfect supercell, on a finer mesh, in our DFT code (288 atoms): 31 s on one H100.", "r²SCAN single point of the defect in the perfect supercell, with a search for lower electronic states, in our DFT code (288 atoms): 53 s on one H100.", "r²SCAN single point of the host alone in the perfect supercell, with a search for lower electronic states, in our DFT code (288 atoms): 52 s on one H100.", "RPBE single point of the defect in the perfect supercell, with a search for lower electronic states, in our DFT code (288 atoms): 29 s on one H100.", "RPBE single point of the host alone in the perfect supercell, with a search for lower electronic states, in our DFT code (288 atoms): 32 s on one H100."]}